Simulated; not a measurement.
{"material": "R-3m YOF(0001) on P-3m1 BaMg₂Bi₂(0001)", "family": "junctions of semiconductors and insulators", "design": {"substrate": "BaMg2Bi2", "film": "YOF", "fit": 1}, "method": "One abrupt interface between two stoichiometric slabs in vacuum, at 0 K, with the film strained to the substrate. Indices are on the axes of each space group's standard setting. Each crystal was relaxed beforehand in r²SCAN+rVV10 in VASP. The learned potential PET-MAD ranked its faces and endings, and with D3 chose the arrangement, and but for magnetic metals and some other magnets set the film's thinning and inner displacements and each slab's far face, which DFT holds as they are. r²SCAN+rVV10 in our DFT code (PAW, 480 eV, dipole correction) relaxed up to 6 Å on each side of the interface, and the same atoms of each slab alone, for up to three pairs of endings. The values are those of the pair with the highest work of separation less the cost of its two cuts, which is the potential's less what the bare slabs gain in DFT. Band edges are those of the unstrained bulk crystals in HSE06, plus any spin–orbit shift, lined up by the atoms' potentials in each slab's middle, and followed to the interface along any field there. The spin–orbit shifts of BaMg₂Bi₂ are HSE06's own, on that build. They're how far the whole zone's edges move, against the mean potential, when the coupling is turned on. The spin–orbit shifts of YOF are from r²SCAN in VASP.", "check_against_measurements": {"summary": "The valence offsets were compared with published measurements on 103 pairs, whatever face was measured, and the conduction offsets on 40, many of them derived from measured gaps. They were 0.91 and 0.93 eV off (root mean square). Half of the valence offsets were within 0.38 eV, but 19 missed by over 1 eV, and the worst by 3.9 eV. Sorted afterwards, those with a face that is said to be made neutral by a partly filled plane, or with a warning of a field, did no better than predicting no change, and those with a gap of over 6 eV were about 1.2 eV off. The work and the dipole are unchecked. About a fifth of the library was added after this comparison: most of its magnets, ordered alloys and semimetals, every crystal of over 24 atoms, and those with Pr, Nd or a noble gas.", "properties": {"valence offset": {"bar": "missed, with a mean error in a change of 0.92 eV, against a bar of 0.35 and 1.76 for predicting no change", "least_change_taken_as_resolved": "0.95 eV"}, "conduction offset": {"bar": "missed, with a mean error in a change of 0.70 eV, against a bar of 0.35 and 1.42 for predicting no change", "least_change_taken_as_resolved": "0.95 eV"}}}, "known_limit": "Our DFT code often warns that a k-mesh, which is shifted off Γ, lacks the crystal's symmetry. For 107 bulk crystals with that warning, the HSE06 gaps were within 0.1 eV of VASP's. Its effect on the slabs is untested.", "warnings": ["Nothing tests how far the two crystals would react in time, or whether this interface could be grown. Other faces, endings or oxygen contents can give very different values."], "caution": "Some of these results are doubtful; see the notes after them.", "substrate": {"formula": "BaMg2Bi2", "space_group": "P-3m1", "lattice_lengths_A": [4.86, 4.86, 8.248], "face": "(0001)", "cells_in_the_ending": 1, "outer_planes_before_relaxing": "Mg, Bi at 0.9 Å", "on_the_relaxed_bare_face": "each element's outermost atom lies at a depth of 0.0 Å for Mg, 0.6 Å for Bi and 2.9 Å for Ba", "hse06_gap_eV": 0.49, "r2scan_rvv10_gap_without_spin_orbit_coupling_eV": 1.05, "spin_orbit_coupling_included": true, "bare_ionisation_energy_eV": 3.51, "bare_electron_affinity_eV": 3.02}, "film": {"formula": "YOF", "space_group": "R-3m", "lattice_lengths_A": [3.786, 3.786, 18.832], "face": "(0001)", "cells_in_the_ending": 1, "outer_planes_before_relaxing": "F, Y at 1.0 Å, O at 1.6 Å", "on_the_relaxed_bare_face": "each element's outermost atom lies at a depth of 0.0 Å for F, 1.1 Å for Y and 1.7 Å for O", "note": "The lattice lengths are the unstrained crystal's, and the bare levels the strained film's.", "hse06_gap_eV": 6.66, "r2scan_rvv10_gap_without_spin_orbit_coupling_eV": 5.47, "spin_orbit_coupling_included": true, "bare_ionisation_energy_eV": 7.7, "bare_electron_affinity_eV": 1.04}, "fit": "7 cells of YOF(0001) on 4 of BaMg₂Bi₂(0001), with [5-4-10] along [11-20], in 81.8 Å² and 186 atoms; the film is strained by −2.9% and −2.9% in the plane and +3.1% along its normal", "values": {"valence_offset_eV": -5.36, "conduction_offset_eV": 0.81, "work_of_separation_J_per_m2": 0.39, "shortest_distance_across_A": 2.04, "interface_dipole_eV": -1.17, "alignment": "straddling (type I), with the lower conduction edge in BaMg₂Bi₂ and the higher valence edge in BaMg₂Bi₂"}, "standard_errors": {}, "definitions": {"valence_offset_eV": "The film's valence edge less the substrate's.", "conduction_offset_eV": "The film's conduction edge less the substrate's.", "work_of_separation_J_per_m2": "The energy to part the interface into two relaxed slabs, with the film still strained.", "shortest_distance_across_A": "The shortest distance between an atom of the substrate and one of the film.", "interface_dipole_eV": "How far joining raises the film's levels against the substrate's, from where a common vacuum level puts them."}, "search": ["the learned potential PET-MAD, with D3's dispersion, relaxed 32 placings, and has a work of separation of 0.64 J/m² for this one", "BaMg₂Bi₂ ends, before relaxing and in one cell of its face, in Mg, Bi at 0.9 Å", "YOF ends, before relaxing and in one cell of its face, in F, Y at 1.0 Å, O at 1.6 Å"], "other_endings": [], "bonding": "shortest distance across 2.04 Å (F–Mg, the film's atom first); contacts within 1.17 times their covalent radii and 0.7 Å of both atoms' shortest: F–Mg 4.9 per nm² at 2.04–2.23 Å, Y–Bi 1.2 per nm² at 3.93 Å", "structure": {"cell_A": [[9.721, 0.0, 0.0], [-4.86, 8.419, 0.0], [0.0, 0.0, 56.0]], "symbols": "Mg Bi Ba Bi Mg Mg Bi Ba Bi Mg Mg Bi Ba Bi Mg Mg Bi Ba Bi Mg Mg Bi Ba Bi Mg Mg Bi Ba Bi Mg Mg Bi Ba Bi Mg Mg Bi Ba Bi Mg Mg Bi Ba Bi Mg Mg Bi Ba Bi Mg Mg Bi Ba Bi Mg Mg Bi Ba Bi Mg F Y O O Y F F Y O O Y F F Y O O Y F F Y O O Y F F Y O O Y F F Y O O Y F F Y O O Y F F Y O O Y F F Y O O Y F F Y O O Y F F Y O O Y F F Y O O Y F F Y O O Y F F Y O O Y F F Y O O Y F F Y O O Y F F Y O O Y F F Y O O Y F F Y O O Y F F Y O O Y F F Y O O Y F", "substrate_atoms": 60, "positions_from_the_learned_potential_A": [[2.43, 1.41, 6.62], [-0.0, 2.81, 7.17], [0.0, 0.0, 9.47], [2.43, 1.4, 11.67], [0.0, 2.81, 12.6], [2.43, 1.4, 14.62], [0.0, 2.81, 15.55], [0.0, 0.0, 17.73], [2.43, 1.4, 19.92], [0.0, 2.81, 20.85], [2.43, 1.4, 22.87], [0.0, 2.81, 23.8], [4.82, 8.41, 26.08], [2.47, 1.32, 28.12], [0.04, 2.5, 29.02], [-0.0, 5.61, 6.62], [-2.43, 7.02, 7.17], [-2.43, 4.21, 9.47], [0.0, 5.61, 11.67], [-2.43, 7.02, 12.6], [0.0, 5.61, 14.62], [-2.43, 7.02, 15.55], [-2.43, 4.21, 17.73], [0.0, 5.61, 19.92], [-2.43, 7.02, 20.85], [0.0, 5.61, 22.87], [-2.43, 7.02, 23.8], [-2.44, 4.24, 26.09], [0.05, 5.48, 28.24], [-2.26, 7.0, 29.02], [7.29, 1.41, 6.62], [4.86, 2.81, 7.17], [4.86, 0.0, 9.47], [7.29, 1.4, 11.67], [4.86, 2.81, 12.6], [7.29, 1.4, 14.62], [4.86, 2.81, 15.55], [4.86, 0.0, 17.73], [7.29, 1.4, 19.92], [4.86, 2.81, 20.85], [7.29, 1.4, 22.87], [4.86, 2.81, 23.8], [0.02, 8.36, 26.06], [7.2, 1.47, 28.18], [4.72, 2.86, 29.03], [4.86, 5.61, 6.62], [2.43, 7.02, 7.17], [2.43, 4.21, 9.47], [4.86, 5.61, 11.67], [2.43, 7.02, 12.6], [4.86, 5.61, 14.62], [2.43, 7.02, 15.55], [2.43, 4.21, 17.73], [4.86, 5.61, 19.92], [2.43, 7.02, 20.85], [4.86, 5.61, 22.87], [2.43, 7.02, 23.8], [2.45, 4.19, 26.09], [4.86, 5.67, 28.26], [2.36, 7.14, 29.02], [2.59, 0.97, 49.38], [-1.58, 7.38, 48.26], [4.67, 0.57, 47.65], [-1.58, 7.38, 45.95], [-0.88, 5.38, 45.35], [2.59, 0.97, 44.24], [-3.66, 7.78, 42.88], [2.59, 0.97, 41.79], [-1.58, 7.38, 41.19], [2.59, 0.97, 39.47], [-1.58, 7.38, 38.87], [4.67, 0.57, 37.77], [-1.58, 7.39, 36.38], [-0.89, 5.4, 35.33], [2.64, 0.95, 34.63], [-3.66, 7.88, 32.9], [2.61, 0.98, 32.28], [-1.81, 7.27, 31.0], [-0.19, 3.37, 49.38], [0.51, 1.37, 48.26], [1.9, 2.97, 47.65], [0.51, 1.37, 45.95], [-3.66, 7.78, 45.35], [-0.19, 3.37, 44.24], [8.14, 1.77, 42.88], [-0.19, 3.37, 41.79], [0.51, 1.37, 41.19], [-0.19, 3.37, 39.47], [0.51, 1.37, 38.87], [1.89, 2.97, 37.77], [0.52, 1.38, 36.36], [-3.65, 7.81, 35.32], [-0.19, 3.37, 34.67], [8.13, 1.73, 32.93], [-0.21, 3.42, 32.44], [0.32, 1.74, 30.93], [3.98, 8.18, 49.38], [4.67, 6.18, 48.26], [-3.66, 7.78, 47.65], [4.67, 6.18, 45.95], [5.37, 4.18, 45.35], [3.98, 8.18, 44.24], [2.59, 6.58, 42.88], [3.98, 8.18, 41.79], [4.67, 6.18, 41.19], [3.98, 8.18, 39.47], [4.67, 6.18, 38.87], [-3.66, 7.78, 37.77], [4.67, 6.18, 36.37], [5.36, 4.18, 35.35], [3.99, 8.19, 34.71], [2.58, 6.57, 33.1], [3.95, 8.14, 32.44], [4.63, 6.18, 31.42], [-2.96, 5.78, 49.38], [7.45, 3.77, 48.26], [-0.88, 5.38, 47.65], [7.45, 3.77, 45.95], [8.14, 1.77, 45.35], [-2.97, 5.78, 44.24], [5.37, 4.17, 42.88], [-2.97, 5.78, 41.79], [7.45, 3.77, 41.19], [-2.97, 5.78, 39.47], [7.45, 3.77, 38.87], [-0.88, 5.38, 37.77], [7.45, 3.77, 36.35], [8.14, 1.76, 35.32], [-2.99, 5.81, 34.69], [5.35, 4.17, 33.04], [-3.01, 5.78, 32.44], [7.43, 3.83, 31.34], [6.06, 2.17, 49.38], [6.76, 0.17, 48.26], [8.14, 1.77, 47.65], [6.76, 0.17, 45.95], [2.59, 6.58, 45.35], [6.06, 2.17, 44.24], [4.67, 0.57, 42.88], [6.06, 2.17, 41.79], [6.76, 0.17, 41.19], [6.06, 2.17, 39.47], [6.75, 0.17, 38.87], [8.14, 1.77, 37.77], [6.76, 0.17, 36.38], [2.58, 6.58, 35.36], [6.05, 2.15, 34.68], [4.71, 0.56, 32.74], [6.09, 2.25, 32.42], [2.13, 7.87, 30.91], [0.51, 6.98, 49.38], [1.2, 4.98, 48.26], [2.59, 6.58, 47.65], [1.2, 4.98, 45.95], [1.9, 2.97, 45.35], [0.51, 6.98, 44.24], [-0.88, 5.38, 42.88], [0.51, 6.98, 41.79], [1.2, 4.98, 41.19], [0.5, 6.98, 39.47], [1.2, 4.98, 38.87], [2.59, 6.58, 37.77], [1.18, 4.97, 36.36], [1.9, 2.94, 35.31], [0.49, 7.01, 34.69], [-0.91, 5.43, 32.99], [0.54, 6.92, 32.4], [1.26, 4.96, 31.37], [3.28, 4.58, 49.38], [3.98, 2.57, 48.26], [5.37, 4.17, 47.65], [3.98, 2.57, 45.95], [4.67, 0.57, 45.35], [3.28, 4.58, 44.24], [1.89, 2.97, 42.88], [3.28, 4.58, 41.79], [3.98, 2.57, 41.19], [3.28, 4.58, 39.47], [3.98, 2.57, 38.87], [5.37, 4.17, 37.77], [3.98, 2.56, 36.38], [4.67, 0.56, 35.33], [3.27, 4.55, 34.72], [1.92, 2.92, 32.92], [3.27, 4.6, 32.46], [4.21, 2.75, 31.02]], "relaxed_positions_A": [[2.43, 1.41, 6.62], [-0.0, 2.81, 7.17], [0.0, 0.0, 9.47], [2.43, 1.4, 11.67], [0.0, 2.81, 12.6], [2.43, 1.4, 14.62], [0.0, 2.81, 15.55], [0.0, 0.0, 17.73], [2.43, 1.4, 19.92], [0.0, 2.81, 20.85], [2.43, 1.4, 22.87], [0.0, 2.81, 23.8], [4.82, 8.42, 25.99], [2.47, 1.31, 28.21], [0.02, 2.5, 28.98], [-0.0, 5.61, 6.62], [-2.43, 7.02, 7.17], [-2.43, 4.21, 9.47], [0.0, 5.61, 11.67], [-2.43, 7.02, 12.6], [0.0, 5.61, 14.62], [-2.43, 7.02, 15.55], [-2.43, 4.21, 17.73], [0.0, 5.61, 19.92], [-2.43, 7.02, 20.85], [0.0, 5.61, 22.87], [-2.43, 7.02, 23.8], [-2.44, 4.24, 26.0], [0.06, 5.45, 28.31], [-2.24, 6.98, 28.99], [7.29, 1.41, 6.62], [4.86, 2.81, 7.17], [4.86, 0.0, 9.47], [7.29, 1.4, 11.67], [4.86, 2.81, 12.6], [7.29, 1.4, 14.62], [4.86, 2.81, 15.55], [4.86, 0.0, 17.73], [7.29, 1.4, 19.92], [4.86, 2.81, 20.85], [7.29, 1.4, 22.87], [4.86, 2.81, 23.8], [0.02, 8.38, 25.99], [7.13, 1.54, 28.32], [4.67, 2.93, 29.01], [4.86, 5.61, 6.62], [2.43, 7.02, 7.17], [2.43, 4.21, 9.47], [4.86, 5.61, 11.67], [2.43, 7.02, 12.6], [4.86, 5.61, 14.62], [2.43, 7.02, 15.55], [2.43, 4.21, 17.73], [4.86, 5.61, 19.92], [2.43, 7.02, 20.85], [4.86, 5.61, 22.87], [2.43, 7.02, 23.8], [2.45, 4.2, 26.0], [4.87, 5.71, 28.3], [2.35, 7.14, 28.97], [2.59, 0.98, 49.31], [-1.58, 7.39, 48.18], [4.67, 0.57, 47.57], [-1.58, 7.39, 45.88], [-0.88, 5.39, 45.27], [2.59, 0.98, 44.17], [-3.66, 7.79, 42.81], [2.59, 0.98, 41.71], [-1.58, 7.39, 41.11], [2.59, 0.98, 39.39], [-1.58, 7.39, 38.79], [4.67, 0.58, 37.69], [-1.58, 7.39, 36.33], [-0.89, 5.41, 35.24], [2.64, 0.97, 34.59], [-3.63, 7.9, 32.86], [2.6, 0.99, 32.12], [-1.76, 7.26, 31.01], [-0.19, 3.38, 49.31], [0.51, 1.38, 48.18], [1.9, 2.98, 47.57], [0.51, 1.38, 45.88], [-3.66, 7.79, 45.27], [-0.19, 3.38, 44.17], [8.14, 1.78, 42.81], [-0.19, 3.38, 41.71], [0.51, 1.38, 41.11], [-0.19, 3.38, 39.39], [0.51, 1.38, 38.79], [1.9, 2.98, 37.69], [0.52, 1.38, 36.31], [-3.64, 7.83, 35.21], [-0.19, 3.38, 34.61], [8.11, 1.73, 32.9], [-0.21, 3.42, 32.36], [0.33, 1.62, 31.0], [3.98, 8.19, 49.31], [4.67, 6.19, 48.18], [-3.66, 7.79, 47.57], [4.67, 6.19, 45.88], [5.37, 4.18, 45.27], [3.98, 8.19, 44.17], [2.59, 6.59, 42.81], [3.98, 8.19, 41.71], [4.67, 6.19, 41.11], [3.98, 8.19, 39.39], [4.67, 6.19, 38.79], [-3.66, 7.79, 37.69], [4.67, 6.19, 36.33], [5.36, 4.18, 35.25], [4.0, 8.2, 34.63], [2.57, 6.6, 33.05], [3.97, 8.16, 32.33], [4.64, 6.19, 31.45], [-2.96, 5.79, 49.31], [7.45, 3.78, 48.18], [-0.88, 5.39, 47.57], [7.45, 3.78, 45.88], [8.15, 1.78, 45.27], [-2.96, 5.79, 44.17], [5.37, 4.18, 42.81], [-2.96, 5.79, 41.71], [7.45, 3.78, 41.11], [-2.97, 5.79, 39.39], [7.45, 3.78, 38.79], [-0.88, 5.39, 37.69], [7.45, 3.78, 36.31], [8.14, 1.77, 35.22], [-2.99, 5.81, 34.63], [5.36, 4.16, 32.99], [-3.0, 5.78, 32.36], [7.45, 3.85, 31.33], [6.06, 2.18, 49.31], [6.76, 0.17, 48.18], [8.15, 1.78, 47.57], [6.76, 0.18, 45.88], [2.59, 6.59, 45.27], [6.06, 2.18, 44.17], [4.67, 0.58, 42.81], [6.06, 2.18, 41.71], [6.76, 0.17, 41.11], [6.06, 2.18, 39.39], [6.76, 0.17, 38.79], [8.15, 1.78, 37.69], [6.76, 0.18, 36.33], [2.58, 6.59, 35.26], [6.05, 2.16, 34.61], [4.7, 0.58, 32.7], [6.08, 2.25, 32.28], [2.14, 7.83, 30.87], [0.51, 6.99, 49.31], [1.2, 4.98, 48.18], [2.59, 6.59, 47.57], [1.2, 4.99, 45.88], [1.9, 2.98, 45.27], [0.51, 6.99, 44.17], [-0.88, 5.39, 42.81], [0.51, 6.99, 41.71], [1.2, 4.99, 41.11], [0.51, 6.99, 39.39], [1.2, 4.99, 38.79], [2.59, 6.59, 37.69], [1.19, 4.98, 36.32], [1.91, 2.95, 35.21], [0.49, 7.02, 34.63], [-0.9, 5.43, 32.96], [0.52, 6.93, 32.29], [1.26, 4.94, 31.39], [3.29, 4.59, 49.31], [3.98, 2.58, 48.18], [5.37, 4.18, 47.57], [3.98, 2.58, 45.88], [4.67, 0.58, 45.27], [3.28, 4.58, 44.17], [1.9, 2.98, 42.81], [3.28, 4.58, 41.71], [3.98, 2.58, 41.11], [3.28, 4.58, 39.39], [3.98, 2.58, 38.79], [5.37, 4.18, 37.69], [3.98, 2.57, 36.33], [4.67, 0.58, 35.21], [3.27, 4.57, 34.66], [1.93, 2.91, 32.89], [3.28, 4.61, 32.38], [4.14, 2.79, 31.03]], "largest_force_eV_per_A": 0.033}, "notes_on_the_results": {"warnings": ["In the slab of YOF, the elements' potentials have shifted from the bulk's by amounts that differ by 0.31 eV, and their mean places its edges.", "The comparison with measurements had no search of the whole zone, and took every spin–orbit shift from r²SCAN, so it doesn't test how the edges of BaMg₂Bi₂ are found here."]}, "run_times": ["structure search with the learned potential PET-MAD and D3 (186 atoms): 245 s on 16 vCPUs (Intel Xeon).", "r²SCAN+rVV10 potentials and edges of a bulk crystal in our DFT code, 2 runs (5 to 6 atoms): 4 to 11 s each on 16 vCPUs (AMD EPYC).", "HSE06 band edges of a bulk crystal in our DFT code, 2 runs (5 to 6 atoms): 9 s each on 16 vCPUs (AMD EPYC).", "r²SCAN+rVV10 relaxation of a slab in our DFT code, 3 runs (60 to 186 atoms): 77 to 845 s each on 16 vCPUs (Intel Xeon).", "r²SCAN+rVV10 single point of a slab in our DFT code (186 atoms): 258 s on 60 vCPUs (Intel Xeon).", "r²SCAN+rVV10 single point of a slab in our DFT code, 2 runs (60 to 126 atoms): 94 to 149 s each on 16 vCPUs (Intel Xeon).", "HSE06 band edges of BaMg₂Bi₂, at listed points and over the zone, in our DFT code (5 atoms): 14 s on 16 vCPUs (Intel Xeon).", "HSE06 band edges of BaMg₂Bi₂ over the zone, without and with spin–orbit coupling, each started from r²SCAN, in our DFT code (5 atoms): 392 s on 16 vCPUs (Intel Xeon).", "HSE06 band edges of YOF, at listed points and over the zone, in our DFT code (6 atoms): 13 s on 16 vCPUs (AMD EPYC)."]}